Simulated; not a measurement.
{"series": "Re at the Σ3 (112)[1-10] symmetric tilt boundary of bcc metals", "what_changes": "the host", "about": "These values are gathered from the members' own records, and the series may have further members that aren't given here. A pair of members is compared in the methods that have both. The methods disagree on it if two put it in opposite orders, each by more than any stated margin, and it's otherwise too close to tell if one is within that margin. Signs are counted likewise. A percentage is null where the mean size is within the margin. Agreement between methods doesn't show that they're right.", "quantities": [{"quantity": "segregation energy, in eV: the guest's lowest form at the boundary less its lowest in the bulk, so negative where it's bound", "methods_and_checks": ["r²SCAN relaxations, from a learned potential's search, with the other methods as single points on those structures, scaled to their own lattices. They're at 0 K, with one guest in a small periodic cell. In our tests on 14 cases in metals, twice the area moved the lowest segregation energy by 0.04 eV on average (6% of the mean size, and at most 0.20 eV), and the change in the work of separation by 0.05 eV on average (5% of the mean size, and at most 0.39 eV). Harder searches on other potentials found a form over 0.05 eV lower, in the bulk or at the boundary, in none of 40 random cases, and on the faces in 1 of 40. This sort missed its lab check, of segregation energies in metals. Differences between guests' enthalpies in one metal were off by 0.43 eV, or 139% of their measured size. The median of three of our higher-energy boundaries stood for a polycrystal. Ours is the lowest site's energy at 0 K, while a measurement is made hot, and averages over many sites."], "members": [{"member": "Mo", "r²SCAN": -0.15, "PBEsol": -0.15, "RPBE": -0.15}, {"member": "W", "r²SCAN": -0.25, "PBEsol": -0.25, "RPBE": -0.25}], "agreement": {"margin": 0.05, "all methods": {"on_each_member's_sign": {"agree": 2, "disagree": 0}, "on_each_pair's_order": {"agree": 1, "disagree": 0}}, "PBEsol against r²SCAN": {"on_each_member's_sign": {"agree": 2, "disagree": 0}, "on_each_pair's_order": {"agree": 1, "disagree": 0}, "mean_difference": 0.0, "mean_absolute_difference_as_percent_of_the_mean_size": 0.0, "mean_absolute_difference_in_changes_between_members_as_percent_of_their_mean_size": 0.0}, "RPBE against r²SCAN": {"on_each_member's_sign": {"agree": 2, "disagree": 0}, "on_each_pair's_order": {"agree": 1, "disagree": 0}, "mean_difference": 0.0, "mean_absolute_difference_as_percent_of_the_mean_size": 0.0, "mean_absolute_difference_in_changes_between_members_as_percent_of_their_mean_size": 0.0}}}, {"quantity": "change in the ideal work of separation, in eV for each guest, when the boundary is parted into two free faces, with the guest in its lowest form on or just under either face", "methods_and_checks": ["r²SCAN relaxations, from a learned potential's search, with the other methods as single points on those structures, scaled to their own lattices. They're at 0 K, with one guest in a small periodic cell. In our tests on 14 cases in metals, twice the area moved the lowest segregation energy by 0.04 eV on average (6% of the mean size, and at most 0.20 eV), and the change in the work of separation by 0.05 eV on average (5% of the mean size, and at most 0.39 eV). Harder searches on other potentials found a form over 0.05 eV lower, in the bulk or at the boundary, in none of 40 random cases, and on the faces in 1 of 40. This sort passed its lab check, of the sign of a guest's effect on cohesion in metals. Most of those measurements are loose, and the size of the change is unchecked."], "members": [{"member": "Mo", "r²SCAN": 0.08, "PBEsol": 0.1, "RPBE": 0.08}, {"member": "W", "r²SCAN": -0.16, "PBEsol": -0.12, "RPBE": -0.17}], "agreement": {"margin": 0.05, "all methods": {"on_each_member's_sign": {"agree": 2, "disagree": 0}, "on_each_pair's_order": {"agree": 1, "disagree": 0}}, "PBEsol against r²SCAN": {"on_each_member's_sign": {"agree": 2, "disagree": 0}, "on_each_pair's_order": {"agree": 1, "disagree": 0}, "mean_difference": 0.03, "mean_absolute_difference_as_percent_of_the_mean_size": 25.0, "mean_absolute_difference_in_changes_between_members_as_percent_of_their_mean_size": 8.3}, "RPBE against r²SCAN": {"on_each_member's_sign": {"agree": 2, "disagree": 0}, "on_each_pair's_order": {"agree": 1, "disagree": 0}, "mean_difference": -0.005, "mean_absolute_difference_as_percent_of_the_mean_size": 4.2, "mean_absolute_difference_in_changes_between_members_as_percent_of_their_mean_size": 4.2}}}]}